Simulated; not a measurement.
{"series": "Adsorption of compounds of Al on hydroxylated α-Al₂O₃(0001), with 15.3 bridging OH per nm²", "what_changes": "the ligands", "about": "These values are gathered from the members' own records, and the series may have further members that aren't given here. A pair of members is compared in the methods that have both. The methods disagree on it if two put it in opposite orders, each by more than any stated margin, and it's otherwise too close to tell if one is within that margin. Signs are counted likewise. A percentage is null where the mean size is within the margin. Agreement between methods doesn't show that they're right.", "quantities": [{"quantity": "adsorption energy, in eV", "methods_and_checks": ["Plane-wave PAW DFT, with one adsorbate in a periodic slab's cell. A learned potential proposed the poses, r²SCAN+rVV10 relaxed the best, and the other functionals took its lowest structure, which they relaxed again on metals and left as it was elsewhere, so another form may be lower in them. Each value is for the lowest structure found in which the adsorbate stays whole, counted from the clean slab and the free adsorbate, and is negative for binding. A member that reacted in every start, or in effect in its lowest structure, is missing. Reactions weren't searched for and no barrier was calculated, so a member with no remark on a lower product may be only metastable too. Members can also differ in their cell, as each one's coverage shows, and unlike surfaces in their slab's thickness and in how fully they're ended."], "members": [{"member": "AlF3", "note": "0.7 per nm²; Al bonded to the surface's O at 1.82 Å, hydrogen-bonded; counted from the monomer, though its vapour can be largely dimers; its class is unchecked against measurements", "r²SCAN+rVV10": -2.88, "rev-vdW-DF2": -2.57, "RPBE-D3": -2.48, "HSE06-D3": -2.86, "ωB97M-V": -2.8}, {"member": "AlCl3", "note": "0.7 per nm²; Al bonded to the surface's O at 2.01 Å, hydrogen-bonded; counted from the monomer, though its vapour can be largely dimers; its class is unchecked against measurements", "r²SCAN+rVV10": -2.99, "rev-vdW-DF2": -2.7, "RPBE-D3": -2.48, "HSE06-D3": -3.2, "ωB97M-V": -2.98}, {"member": "AlBr3", "note": "0.7 per nm²; Al bonded to the surface's O at 1.99 Å, hydrogen-bonded; counted from the monomer, though its vapour can be largely dimers; its class is unchecked against measurements", "r²SCAN+rVV10": -2.98, "rev-vdW-DF2": -2.7, "RPBE-D3": -2.56, "HSE06-D3": -3.26, "ωB97M-V": -3.01}, {"member": "AlI3", "note": "0.7 per nm²; Al bonded to the surface's O at 1.97 Å, hydrogen-bonded; counted from the monomer, though its vapour can be largely dimers; its class is unchecked against measurements", "r²SCAN+rVV10": -3.02, "rev-vdW-DF2": -2.75, "RPBE-D3": -2.63, "HSE06-D3": -3.44, "ωB97M-V": -3.14}, {"member": "AlMeCl2", "note": "0.7 per nm²; Al bonded to the surface's O at 1.85 Å, hydrogen-bonded; counted from the monomer, though its vapour can be largely dimers; its class is unchecked against measurements", "r²SCAN+rVV10": -2.27, "rev-vdW-DF2": -2.05, "RPBE-D3": -2.05, "HSE06-D3": -2.4, "ωB97M-V": -2.27}, {"member": "AlHMe2", "note": "0.7 per nm²; Al bonded to the surface's O at 1.90 Å; counted from the monomer, though its vapour can be largely dimers; its class is unchecked against measurements", "r²SCAN+rVV10": -1.89, "rev-vdW-DF2": -1.68, "RPBE-D3": -1.66, "HSE06-D3": -1.95, "ωB97M-V": -1.84}, {"member": "AlMe2F", "note": "0.7 per nm²; Al bonded to the surface's O at 1.89 Å, hydrogen-bonded; counted from the monomer, though its vapour can be largely dimers; its class is unchecked against measurements", "r²SCAN+rVV10": -2.06, "rev-vdW-DF2": -1.8, "RPBE-D3": -1.76, "HSE06-D3": -2.09, "ωB97M-V": -2.02}, {"member": "AlMe2Cl", "note": "0.7 per nm²; Al bonded to the surface's O at 1.90 Å, hydrogen-bonded; counted from the monomer, though its vapour can be largely dimers; its class is unchecked against measurements", "r²SCAN+rVV10": -2.02, "rev-vdW-DF2": -1.8, "RPBE-D3": -1.77, "HSE06-D3": -2.12, "ωB97M-V": -2.01}, {"member": "AlMe3", "note": "0.7 per nm²; Al bonded to the surface's O at 1.93 Å; counted from the monomer, though its vapour can be largely dimers; its class is unchecked against measurements", "r²SCAN+rVV10": -1.71, "rev-vdW-DF2": -1.49, "RPBE-D3": -1.49, "HSE06-D3": -1.78, "ωB97M-V": -1.71}, {"member": "AlEt2Cl", "note": "0.7 per nm²; Al bonded to the surface's O at 1.90 Å, hydrogen-bonded; counted from the monomer, though its vapour can be largely dimers; its class is unchecked against measurements", "r²SCAN+rVV10": -2.05, "rev-vdW-DF2": -1.81, "RPBE-D3": -1.85, "HSE06-D3": -2.17, "ωB97M-V": -2.07}, {"member": "Al(OMe)3", "note": "0.7 per nm²; Al bonded to the surface's O at 1.83 Å, hydrogen-bonded; counted from the monomer, though its vapour can be largely dimers; its class is unchecked against measurements", "r²SCAN+rVV10": -2.7, "rev-vdW-DF2": -2.46, "RPBE-D3": -2.41, "HSE06-D3": -2.77, "ωB97M-V": -2.67}, {"member": "AlH3(NMe3)", "note": "0.7 per nm²; Al bonded to the surface's O at 1.99 Å; its class is unchecked against measurements", "r²SCAN+rVV10": -1.16, "rev-vdW-DF2": -1.06, "RPBE-D3": -1.03, "HSE06-D3": -1.27, "ωB97M-V": -1.18}, {"member": "AlH3(NEtMe2)", "note": "0.7 per nm²; Al bonded to the surface's O at 1.99 Å; its class is unchecked against measurements", "r²SCAN+rVV10": -1.15, "rev-vdW-DF2": -1.05, "RPBE-D3": -1.03, "HSE06-D3": -1.26, "ωB97M-V": -1.19}, {"member": "AlMe2(OiPr)", "note": "0.7 per nm²; Al bonded to the surface's O at 1.91 Å, hydrogen-bonded; counted from the monomer, though its vapour can be largely dimers; its class is unchecked against measurements", "r²SCAN+rVV10": -2.25, "rev-vdW-DF2": -2.01, "RPBE-D3": -1.98, "HSE06-D3": -2.35, "ωB97M-V": -2.21}, {"member": "AlEt3", "note": "0.7 per nm²; Al bonded to the surface's O at 1.94 Å; counted from the monomer, though its vapour can be largely dimers; its class is unchecked against measurements", "r²SCAN+rVV10": -1.82, "rev-vdW-DF2": -1.55, "RPBE-D3": -1.63, "HSE06-D3": -1.9, "ωB97M-V": -1.86}, {"member": "Al(OEt)3", "note": "0.7 per nm²; Al bonded to the surface's O at 1.82 Å, hydrogen-bonded; counted from the monomer, though its vapour can be largely dimers; its class is unchecked against measurements", "r²SCAN+rVV10": -2.91, "rev-vdW-DF2": -2.62, "RPBE-D3": -2.62, "HSE06-D3": -3.0, "ωB97M-V": -2.92}, {"member": "Al(NMe2)3", "note": "0.7 per nm²; Al bonded to the surface's O at 1.89 Å, hydrogen-bonded; counted from the monomer, though its vapour can be largely dimers; its class is unchecked against measurements", "r²SCAN+rVV10": -1.91, "rev-vdW-DF2": -1.7, "RPBE-D3": -1.81, "HSE06-D3": -2.01, "ωB97M-V": -1.87}, {"member": "Al(iPr)3", "note": "0.7 per nm²; Al bonded to the surface's O at 1.96 Å; its class is unchecked against measurements", "r²SCAN+rVV10": -1.67, "rev-vdW-DF2": -1.38, "RPBE-D3": -1.5, "HSE06-D3": -1.74, "ωB97M-V": -1.74}, {"member": "Al(OiPr)3", "note": "0.7 per nm²; Al bonded to the surface's O at 1.83 Å, hydrogen-bonded; counted from the monomer, though its vapour can be largely dimers; its class is unchecked against measurements", "r²SCAN+rVV10": -3.01, "rev-vdW-DF2": -2.75, "RPBE-D3": -2.77, "HSE06-D3": -3.15, "ωB97M-V": -3.06}, {"member": "Al(iBu)3", "note": "0.7 per nm²; Al bonded to the surface's O at 1.95 Å; its class is unchecked against measurements", "r²SCAN+rVV10": -1.84, "rev-vdW-DF2": -1.59, "RPBE-D3": -1.73, "HSE06-D3": -1.98, "ωB97M-V": -1.93}, {"member": "Al(tBu)3", "note": "0.7 per nm²; Al bonded to the surface's O at 1.98 Å, with 1 Al–O bond of the slab opened; its class is unchecked against measurements", "r²SCAN+rVV10": -0.94, "rev-vdW-DF2": -0.73, "RPBE-D3": -0.85, "HSE06-D3": -1.04, "ωB97M-V": -1.0}, {"member": "Al(acac)3", "note": "0.7 per nm²; Al bonded to the surface's O at 1.94 Å, hydrogen-bonded, with 1 Al–O bond much stretched, with 1 Al–O bond of the slab opened; its class is unchecked against measurements; its own record has a doubt", "r²SCAN+rVV10": -1.45, "rev-vdW-DF2": -1.27, "RPBE-D3": -1.42, "HSE06-D3": -1.61, "ωB97M-V": -1.62}, {"member": "Al(NEt2)3", "note": "0.7 per nm²; Al bonded to the surface's O at 1.91 Å, hydrogen-bonded, with 1 Al–O bond of the slab opened; counted from the monomer, though its vapour can be largely dimers; its class is unchecked against measurements", "r²SCAN+rVV10": -1.75, "rev-vdW-DF2": -1.46, "RPBE-D3": -1.62, "HSE06-D3": -1.87, "ωB97M-V": -1.83}], "agreement": {"margin": 0.05, "all methods": {"on_each_member's_sign": {"agree": 23, "disagree": 0}, "on_each_pair's_order": {"agree": 221, "disagree": 6, "too_close_to_tell": 26}}, "rev-vdW-DF2 against r²SCAN+rVV10": {"on_each_member's_sign": {"agree": 23, "disagree": 0}, "on_each_pair's_order": {"agree": 236, "disagree": 0, "too_close_to_tell": 17}, "mean_difference": 0.237, "mean_absolute_difference_as_percent_of_the_mean_size": 11.3, "mean_absolute_difference_in_changes_between_members_as_percent_of_their_mean_size": 7.9}, "RPBE-D3 against r²SCAN+rVV10": {"on_each_member's_sign": {"agree": 23, "disagree": 0}, "on_each_pair's_order": {"agree": 224, "disagree": 2, "too_close_to_tell": 27}, "mean_difference": 0.23, "mean_absolute_difference_as_percent_of_the_mean_size": 10.9, "mean_absolute_difference_in_changes_between_members_as_percent_of_their_mean_size": 18.3}, "HSE06-D3 against r²SCAN+rVV10": {"on_each_member's_sign": {"agree": 23, "disagree": 0}, "on_each_pair's_order": {"agree": 233, "disagree": 0, "too_close_to_tell": 20}, "mean_difference": -0.121, "mean_absolute_difference_as_percent_of_the_mean_size": 5.8, "mean_absolute_difference_in_changes_between_members_as_percent_of_their_mean_size": 11.4}, "ωB97M-V against r²SCAN+rVV10": {"on_each_member's_sign": {"agree": 23, "disagree": 0}, "on_each_pair's_order": {"agree": 230, "disagree": 1, "too_close_to_tell": 22}, "mean_difference": -0.0217, "mean_absolute_difference_as_percent_of_the_mean_size": 2.3, "mean_absolute_difference_in_changes_between_members_as_percent_of_their_mean_size": 9.1}}}]}